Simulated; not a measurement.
{"material": "I-42d AgGaS₂(101) on P4/nmm LaOF(001)", "family": "junctions of semiconductors and insulators", "design": {"substrate": "LaOF", "film": "AgGaS2", "fit": 1}, "method": "One abrupt interface between two stoichiometric slabs in vacuum, at 0 K, with the film strained to the substrate. Indices are on the axes of each space group's standard setting. Each crystal was relaxed beforehand in r²SCAN+rVV10 in VASP. The learned potential PET-MAD ranked its faces and endings, and with D3 chose the arrangement, and but for magnetic metals and some other magnets set the film's thinning and inner displacements and each slab's far face, which DFT holds as they are. r²SCAN+rVV10 in our DFT code (PAW, 480 eV, dipole correction) relaxed up to 6 Å on each side of the interface, and the same atoms of each slab alone, for up to three pairs of endings. The values are those of the pair with the highest work of separation less the cost of its two cuts, which is the potential's less what the bare slabs gain in DFT. Band edges are those of the unstrained bulk crystals in HSE06, plus any spin–orbit shift from r²SCAN in VASP, lined up by the atoms' potentials in each slab's middle, and followed to the interface along any field there.", "check_against_measurements": {"summary": "The valence offsets were compared with published measurements on 103 pairs, whatever face was measured, and the conduction offsets on 40, many of them derived from measured gaps. They were 0.91 and 0.93 eV off (root mean square). Half of the valence offsets were within 0.38 eV, but 19 missed by over 1 eV, and the worst by 3.9 eV. Sorted afterwards, those with a face that is said to be made neutral by a partly filled plane, or with a warning of a field, did no better than predicting no change, and those with a gap of over 6 eV were about 1.2 eV off. The work and the dipole are unchecked. About a fifth of the library was added after this comparison: most of its magnets, ordered alloys and semimetals, every crystal of over 24 atoms, and those with Pr, Nd or a noble gas.", "properties": {"valence offset": {"bar": "missed, with a mean error in a change of 0.92 eV, against a bar of 0.35 and 1.76 for predicting no change", "least_change_taken_as_resolved": "0.95 eV"}, "conduction offset": {"bar": "missed, with a mean error in a change of 0.70 eV, against a bar of 0.35 and 1.42 for predicting no change", "least_change_taken_as_resolved": "0.95 eV"}}}, "known_limit": "Our DFT code often warns that a k-mesh, which is shifted off Γ, lacks the crystal's symmetry. For 107 bulk crystals with that warning, the HSE06 gaps were within 0.1 eV of VASP's. Its effect on the slabs is untested.", "warnings": ["Nothing tests how far the two crystals would react in time, or whether this interface could be grown. Other faces, endings or oxygen contents can give very different values."], "caution": "Some of these results are doubtful; see the notes after them.", "substrate": {"formula": "LaOF", "space_group": "P4/nmm", "lattice_lengths_A": [4.059, 4.059, 5.797], "face": "(001)", "cells_in_the_ending": 1, "outer_planes_before_relaxing": "F, La at 1.6 Å, O₂ at 2.9 Å (the cut goes through a plane of F₂, and leaves it partly filled, with F)", "on_the_relaxed_bare_face": "each element's outermost atom lies at a depth of 0.0 Å for F, 1.3 Å for La and 2.5 Å for O", "hse06_gap_eV": 6.39, "r2scan_rvv10_gap_without_spin_orbit_coupling_eV": 5.02, "spin_orbit_coupling_included": true, "bare_ionisation_energy_eV": 7.66, "bare_electron_affinity_eV": 1.26}, "film": {"formula": "AgGaS2", "space_group": "I-42d", "lattice_lengths_A": [5.735, 5.735, 10.313], "face": "(101)", "cells_in_the_ending": 1, "outer_planes_before_relaxing": "S, Ga at 0.4 Å, S at 1.1 Å, Ga at 1.7 Å", "on_the_relaxed_bare_face": "each element's outermost atom lies at a depth of 0.0 Å for S, 1.0 Å for Ga and 2.9 Å for Ag", "note": "The lattice lengths are the unstrained crystal's, and the bare levels the strained film's.", "hse06_gap_eV": 2.27, "r2scan_rvv10_gap_without_spin_orbit_coupling_eV": 1.56, "spin_orbit_coupling_included": true, "bare_ionisation_energy_eV": 6.53, "bare_electron_affinity_eV": 4.26}, "fit": "2 cells of AgGaS₂(101) on 4 of LaOF(001), with [010] along [110], in 65.9 Å² and 176 atoms; the film is strained by +0.1% and −2.7% in the plane and +1.3% along its normal", "values": {"valence_offset_eV": 1.29, "conduction_offset_eV": -2.83, "work_of_separation_J_per_m2": 0.92, "shortest_distance_across_A": 1.9, "interface_dipole_eV": 0.17, "alignment": "straddling (type I), with the lower conduction edge in AgGaS₂ and the higher valence edge in AgGaS₂"}, "standard_errors": {}, "definitions": {"valence_offset_eV": "The film's valence edge less the substrate's.", "conduction_offset_eV": "The film's conduction edge less the substrate's.", "work_of_separation_J_per_m2": "The energy to part the interface into two relaxed slabs, with the film still strained.", "shortest_distance_across_A": "The shortest distance between an atom of the substrate and one of the film.", "interface_dipole_eV": "How far joining raises the film's levels against the substrate's, from where a common vacuum level puts them."}, "search": ["the learned potential PET-MAD, with D3's dispersion, relaxed 32 placings of 2 pairs of endings, and has a work of separation of 0.93 J/m² for this one", "LaOF ends, before relaxing and in one cell of its face, in F, La at 1.6 Å, O₂ at 2.9 Å (the cut goes through a plane of F₂, and leaves it partly filled, with F)", "AgGaS₂ ends, before relaxing and in one cell of its face, in S, Ga at 0.4 Å, S at 1.1 Å, Ga at 1.7 Å"], "other_endings": ["in the same DFT with AgGaS₂ ending in Ag, S at 0.6 Å, Ag at 1.3 Å, S at 2.1 Å, which ranks 0.23 J/m² behind: valence offset +1.45 eV, conduction offset −2.67 eV, dipole −0.01 eV and work of separation 0.69 J/m², with a bare ionisation energy of 6.20 eV for AgGaS₂ and Ag–F nearest across (its joined cell's furthest atom, of F, moved 2.71 Å; less sure, for a rearranged joined cell)"], "bonding": "shortest distance across 1.90 Å (Ga–F, the film's atom first); contacts within 1.17 times their covalent radii and 0.7 Å of both atoms' shortest: Ga–F 3.0 per nm² at 1.90 Å, S–La 6.1 per nm² at 3.01–3.63 Å", "structure": {"cell_A": [[4.059, 4.059, 0.0], [-8.117, 8.117, 0.0], [0.0, 0.0, 61.44]], "symbols": "F La O O La F F La O O La F F La O O La F F La O O La F F La O O La F F La O O La F F La O O La F F La O O La F F La O O La F F La O O La F F La O O La F F La O O La F F La O O La F F La O O La F F La O O La F F La O O La F Ag S Ag S Ga S Ga S Ag S Ag S Ga S Ga S Ag S Ag S Ga S Ga S Ag S Ag S Ga S Ga S Ag S Ag S Ga S Ga S Ag S Ag S Ga S Ga S Ag S Ag S Ga S Ga S Ag S Ag S Ga S Ga S Ag S Ag S Ga S Ga S Ag S Ag S Ga S Ga S", "substrate_atoms": 96, "positions_from_the_learned_potential_A": [[-4.03, 4.06, 6.73], [-4.06, 6.08, 8.08], [-4.06, 4.06, 9.48], [-2.03, 6.09, 9.24], [-2.03, 4.06, 10.62], [-4.06, 4.06, 12.28], [-2.03, 6.09, 12.28], [-4.06, 6.09, 13.92], [-4.06, 4.06, 15.17], [-2.03, 6.09, 15.17], [-2.03, 4.06, 16.43], [-4.06, 4.06, 18.07], [-2.03, 6.09, 18.07], [-4.06, 6.09, 19.72], [-4.06, 4.06, 20.97], [-2.03, 6.09, 20.97], [-2.03, 4.06, 22.23], [-4.06, 4.06, 23.87], [-2.03, 6.09, 23.87], [-4.02, 6.09, 25.48], [-4.02, 4.07, 26.76], [-2.0, 6.09, 26.9], [-2.13, 4.09, 28.09], [-4.85, 6.06, 28.9], [-4.03, 8.12, 6.73], [-4.06, 10.14, 8.08], [-4.06, 8.12, 9.48], [-2.03, 10.15, 9.24], [-2.03, 8.12, 10.62], [-4.06, 8.12, 12.28], [-2.03, 10.15, 12.28], [-4.06, 10.15, 13.92], [-4.06, 8.12, 15.17], [-2.03, 10.15, 15.17], [-2.03, 8.12, 16.43], [-4.06, 8.12, 18.07], [-2.03, 10.15, 18.07], [-4.06, 10.15, 19.72], [-4.06, 8.12, 20.97], [-2.03, 10.15, 20.97], [-2.03, 8.12, 22.23], [-4.06, 8.12, 23.87], [-2.03, 10.15, 23.87], [-4.09, 10.14, 25.48], [-4.07, 8.1, 26.71], [-6.08, 6.11, 26.52], [-2.08, 8.33, 27.97], [-3.84, 10.32, 28.58], [-8.09, 8.12, 6.73], [-0.0, 2.02, 8.08], [-0.0, 0.0, 9.48], [-6.09, 10.15, 9.24], [-6.09, 8.12, 10.62], [0.0, 0.0, 12.28], [2.03, 2.03, 12.28], [0.0, 2.03, 13.92], [0.0, 0.0, 15.17], [2.03, 2.03, 15.17], [-6.09, 8.12, 16.43], [0.0, 0.0, 18.07], [2.03, 2.03, 18.07], [0.0, 2.03, 19.72], [0.0, 0.0, 20.97], [2.03, 2.03, 20.97], [-6.09, 8.12, 22.23], [0.0, 0.0, 23.87], [2.03, 2.03, 23.87], [-0.03, 2.05, 25.57], [-0.02, 0.05, 26.73], [-6.12, 10.11, 26.72], [-6.05, 7.97, 27.99], [1.56, 1.88, 29.6], [0.03, 4.06, 6.73], [-0.0, 6.08, 8.08], [-0.0, 4.06, 9.48], [2.03, 6.09, 9.24], [2.02, 4.06, 10.62], [0.0, 4.06, 12.28], [-2.03, 2.03, 12.28], [-0.0, 6.09, 13.92], [0.0, 4.06, 15.17], [-2.03, 2.03, 15.17], [2.03, 4.06, 16.43], [0.0, 4.06, 18.07], [-2.03, 2.03, 18.07], [-0.0, 6.09, 19.72], [0.0, 4.06, 20.97], [-2.03, 2.03, 20.97], [2.03, 4.06, 22.23], [0.0, 4.06, 23.87], [-2.03, 2.03, 23.87], [0.0, 6.06, 25.64], [-0.0, 4.03, 26.98], [2.01, 6.09, 26.96], [2.17, 3.87, 28.04], [-0.11, 7.53, 29.61], [-0.44, 2.43, 54.24], [1.34, 6.21, 54.71], [-4.43, 10.4, 53.5], [1.38, 3.09, 52.89], [1.09, 5.37, 52.66], [-7.15, 7.71, 51.92], [0.55, 1.73, 51.24], [-1.67, 1.91, 50.85], [-3.94, 10.39, 49.98], [1.7, 2.28, 49.36], [1.68, 4.74, 48.76], [-6.78, 7.04, 47.89], [-6.96, 9.26, 47.46], [-0.99, 1.51, 46.83], [-1.35, 3.66, 46.18], [-5.61, 9.92, 45.76], [2.25, 4.18, 44.89], [-0.21, 4.2, 44.28], [-6.33, 8.69, 43.69], [-0.58, 0.84, 42.81], [-0.76, 3.06, 42.39], [-4.93, 9.52, 41.75], [2.82, 3.54, 41.11], [0.59, 3.72, 40.69], [-5.76, 8.13, 39.82], [3.96, 4.08, 39.21], [-0.13, 2.49, 38.61], [-4.53, 8.84, 37.74], [-4.7, 11.06, 37.31], [1.27, 3.32, 36.68], [0.9, 5.46, 36.03], [-7.42, 7.67, 35.59], [0.35, 1.93, 34.76], [1.97, 6.03, 34.11], [-3.84, 10.5, 33.43], [1.77, 2.67, 32.8], [1.43, 4.84, 32.24], [-6.69, 7.27, 31.37], [0.86, 1.32, 31.28], [-1.27, 1.57, 30.59], [-2.47, 8.52, 54.24], [-4.75, 8.24, 54.71], [-2.4, 4.31, 53.5], [-4.71, 5.12, 52.89], [-5.0, 7.4, 52.66], [-1.06, 5.68, 51.92], [-1.48, 7.82, 51.24], [-3.7, 8.0, 50.85], [-1.91, 4.3, 49.98], [-0.33, 8.37, 49.36], [-4.41, 6.77, 48.76], [-0.69, 5.01, 47.89], [-0.87, 7.23, 47.46], [-3.01, 7.6, 46.83], [-3.38, 9.74, 46.18], [-3.58, 3.84, 45.76], [-3.84, 6.21, 44.89], [-2.24, 10.29, 44.28], [-0.24, 6.66, 43.69], [-2.61, 6.92, 42.81], [-2.79, 9.15, 42.39], [-2.9, 3.43, 41.75], [-3.27, 5.57, 41.11], [-5.5, 5.75, 40.69], [0.33, 6.1, 39.82], [-2.13, 6.11, 39.21], [-2.16, 8.58, 38.61], [-2.5, 2.75, 37.74], [-2.68, 4.97, 37.31], [-4.82, 5.35, 36.68], [-5.19, 7.49, 36.03], [-1.32, 5.69, 35.62], [-1.64, 8.07, 34.7], [-4.09, 8.05, 34.12], [-1.82, 4.43, 33.54], [-4.25, 4.71, 32.75], [-4.6, 6.91, 32.2], [-0.66, 5.07, 31.39], [-1.01, 7.29, 31.28], [-3.11, 7.75, 30.71]], "relaxed_positions_A": [[-4.03, 4.06, 6.73], [-4.06, 6.08, 8.08], [-4.06, 4.06, 9.48], [-2.03, 6.09, 9.24], [-2.03, 4.06, 10.62], [-4.06, 4.06, 12.28], [-2.03, 6.09, 12.28], [-4.06, 6.09, 13.92], [-4.06, 4.06, 15.17], [-2.03, 6.09, 15.17], [-2.03, 4.06, 16.43], [-4.06, 4.06, 18.07], [-2.03, 6.09, 18.07], [-4.06, 6.09, 19.72], [-4.06, 4.06, 20.97], [-2.03, 6.09, 20.97], [-2.03, 4.06, 22.23], [-4.06, 4.06, 23.87], [-2.03, 6.09, 23.87], [-4.01, 6.09, 25.48], [-4.03, 4.05, 26.75], [-2.0, 6.07, 26.9], [-2.14, 4.07, 28.08], [-4.84, 6.07, 28.91], [-4.03, 8.12, 6.73], [-4.06, 10.14, 8.08], [-4.06, 8.12, 9.48], [-2.03, 10.15, 9.24], [-2.03, 8.12, 10.62], [-4.06, 8.12, 12.28], [-2.03, 10.15, 12.28], [-4.06, 10.15, 13.92], [-4.06, 8.12, 15.17], [-2.03, 10.15, 15.17], [-2.03, 8.12, 16.43], [-4.06, 8.12, 18.07], [-2.03, 10.15, 18.07], [-4.06, 10.15, 19.72], [-4.06, 8.12, 20.97], [-2.03, 10.15, 20.97], [-2.03, 8.12, 22.23], [-4.06, 8.12, 23.87], [-2.03, 10.15, 23.87], [-4.09, 10.13, 25.46], [-4.07, 8.09, 26.71], [-6.08, 6.09, 26.52], [-2.08, 8.32, 27.97], [-3.85, 10.35, 28.6], [-8.09, 8.12, 6.73], [-0.0, 2.02, 8.08], [-0.0, 0.0, 9.48], [-6.09, 10.15, 9.24], [-6.09, 8.12, 10.62], [0.0, 0.0, 12.28], [2.03, 2.03, 12.28], [0.0, 2.03, 13.92], [0.0, 0.0, 15.17], [2.03, 2.03, 15.17], [-6.09, 8.12, 16.43], [0.0, 0.0, 18.07], [2.03, 2.03, 18.07], [0.0, 2.03, 19.72], [0.0, 0.0, 20.97], [2.03, 2.03, 20.97], [-6.09, 8.12, 22.23], [0.0, 0.0, 23.87], [2.03, 2.03, 23.87], [-0.03, 2.04, 25.55], [-0.03, 0.04, 26.71], [-6.12, 10.1, 26.71], [-6.06, 7.96, 27.98], [1.58, 1.88, 29.59], [0.03, 4.06, 6.73], [-0.0, 6.08, 8.08], [-0.0, 4.06, 9.48], [2.03, 6.09, 9.24], [2.02, 4.06, 10.62], [0.0, 4.06, 12.28], [-2.03, 2.03, 12.28], [0.0, 6.09, 13.92], [0.0, 4.06, 15.17], [-2.03, 2.03, 15.17], [2.03, 4.06, 16.43], [0.0, 4.06, 18.07], [-2.03, 2.03, 18.07], [0.0, 6.09, 19.72], [0.0, 4.06, 20.97], [-2.03, 2.03, 20.97], [2.03, 4.06, 22.23], [0.0, 4.06, 23.87], [-2.03, 2.03, 23.87], [0.0, 6.05, 25.63], [-0.01, 4.02, 26.97], [2.0, 6.08, 26.94], [2.17, 3.85, 28.02], [-0.11, 7.54, 29.61], [-0.44, 2.44, 54.24], [1.34, 6.22, 54.71], [-4.43, 10.41, 53.5], [1.38, 3.09, 52.89], [1.09, 5.38, 52.66], [-7.15, 7.72, 51.92], [0.55, 1.73, 51.24], [-1.67, 1.92, 50.85], [-3.94, 10.4, 49.98], [1.7, 2.29, 49.36], [1.68, 4.75, 48.76], [-6.78, 7.04, 47.89], [-6.96, 9.26, 47.46], [-0.98, 1.52, 46.83], [-1.35, 3.66, 46.18], [-5.61, 9.93, 45.76], [2.25, 4.19, 44.89], [-0.21, 4.2, 44.28], [-6.33, 8.7, 43.69], [-0.58, 0.84, 42.81], [-0.76, 3.06, 42.39], [-4.93, 9.53, 41.75], [2.82, 3.55, 41.1], [0.59, 3.73, 40.68], [-5.76, 8.13, 39.82], [3.96, 4.09, 39.21], [-0.13, 2.49, 38.61], [-4.53, 8.85, 37.74], [-4.7, 11.07, 37.31], [1.27, 3.32, 36.67], [0.9, 5.47, 36.03], [-7.41, 7.68, 35.6], [0.36, 1.94, 34.74], [1.97, 6.03, 34.1], [-3.82, 10.51, 33.43], [1.78, 2.68, 32.78], [1.44, 4.86, 32.22], [-6.68, 7.27, 31.37], [0.88, 1.32, 31.27], [-1.25, 1.58, 30.57], [-2.47, 8.52, 54.24], [-4.75, 8.25, 54.71], [-2.4, 4.32, 53.5], [-4.71, 5.12, 52.89], [-5.0, 7.4, 52.66], [-1.06, 5.69, 51.92], [-1.48, 7.82, 51.24], [-3.7, 8.01, 50.85], [-1.91, 4.31, 49.98], [-0.33, 8.37, 49.36], [-4.41, 6.78, 48.76], [-0.69, 5.01, 47.89], [-0.87, 7.23, 47.46], [-3.01, 7.61, 46.83], [-3.38, 9.75, 46.18], [-3.58, 3.84, 45.76], [-3.84, 6.22, 44.89], [-2.24, 10.29, 44.28], [-0.24, 6.67, 43.69], [-2.61, 6.93, 42.81], [-2.79, 9.15, 42.39], [-2.9, 3.44, 41.75], [-3.27, 5.58, 41.1], [-5.5, 5.76, 40.68], [0.33, 6.1, 39.82], [-2.13, 6.12, 39.21], [-2.16, 8.58, 38.61], [-2.5, 2.76, 37.74], [-2.67, 4.98, 37.31], [-4.82, 5.35, 36.67], [-5.19, 7.5, 36.03], [-1.32, 5.72, 35.63], [-1.65, 8.11, 34.67], [-4.1, 8.06, 34.12], [-1.79, 4.44, 33.56], [-4.22, 4.72, 32.75], [-4.59, 6.92, 32.18], [-0.66, 5.09, 31.4], [-1.0, 7.31, 31.28], [-3.1, 7.81, 30.74]], "largest_force_eV_per_A": 0.063}, "notes_on_the_results": {"warnings": ["LaOF's bare levels, and so the dipole, are those of its partly filled plane, and may be far from a real surface's. So may the line-up, where the crystals hardly bond.", "The joined cell has rearranged, moving an atom of F in LaOF by 2.9 Å, and another search could end elsewhere."]}, "run_times": ["structure search with the learned potential PET-MAD and D3 (176 atoms): 465 s on 16 vCPUs (AMD EPYC).", "r²SCAN+rVV10 potentials and edges of a bulk crystal in our DFT code, 2 runs (6 to 8 atoms): 4 to 6 s each on 16 vCPUs (AMD EPYC).", "HSE06 band edges of a bulk crystal in our DFT code, 2 runs (6 to 8 atoms): 8 to 11 s each on 16 vCPUs (AMD EPYC).", "r²SCAN+rVV10 relaxation of a slab in our DFT code, 5 runs (80 to 176 atoms): 77 to 1,212 s each on 16 vCPUs (Intel Xeon).", "r²SCAN+rVV10 single point of a slab in our DFT code, 5 runs (80 to 176 atoms): 46 to 651 s each on 16 vCPUs (Intel Xeon)."]}